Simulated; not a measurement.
{"property": "how strain changes a point defect's energies", "host": "bixbyite In2O3", "formula": "In2O3", "defect": "C on a site of O paired with Zn on a site of In", "symbol": "C_O–Zn_In", "method": "Plane-wave PAW DFT, in a supercell of 160 sites with one k-point away from Γ, Gaussian smearing of 0.01 eV and no symmetry, at 0 K and without vibrations, dispersion or spin–orbit coupling. Each charge starts from its own lowest site, structure and spin, which a search of many sites, rebonded shapes and random moves had found in r²SCAN and HSE06, without strain and with an older build. HSE06 relaxed the atoms to 0.005 eV/Å without strain, and to 0.01 at each strain of the series. DD-r²SCAN and r²SCAN each moved the atoms again, without strain. Each method has its own lattice and elastic constants, and its cutoff's middle is 510 eV in HSE06, 570 eV in DD-r²SCAN and 570 eV in r²SCAN. DD-r²SCAN is a dielectric-dependent global hybrid on r²SCAN, whose 23.2% of exact exchange is the inverse of r²SCAN's optical permittivity. Each relaxed cell was searched for lower electronic states. A strained one starts from the unstrained structure and magnetic order, so another form may come lower under strain. Dipoles come from the stress less the perfect supercell's, averaged over the defect's own symmetry. Charged formation energies have Kumagai and Oba's correction, with r²SCAN's static permittivity and its slope in the strain. Their dipoles take the band edge's own slope, in place of the program's estimated offset.", "known_error": "Against measurements, and as a share of their mean size, HSE06 missed the volumes of 12 dopants in Si, Ge, GaAs and diamond by 20% on average, the pressure shifts of 16 levels in Si, Ge, GaAs and InP by 19%, and the traceless dipoles of 6 defects in Si and diamond by 26%, with every clear sign right. Most of those levels' shifts are largely the band's own. No other host was checked, and so no oxide or nitride.", "definitions": "Strain and stress are positive in tension. The conventional cell's a lies along x and its b in the plane of x and y, and tensors are listed as xx, yy, zz, yz, xz and xy. The elastic dipole is minus the formation energy's slope in the strain, with the atoms' chemical potentials fixed. The relaxation volume is that energy's slope in the pressure, where 1 Å³ is 6.24 meV/GPa. It's the crystal's change of volume at a fixed number of sites. An atom's listed neighbours are only its nearest, and may leave out bonds that are over about a tenth longer. A charged defect's values depend on where its electrons go, and have the Fermi level tied to the valence band's top unless they name the conduction band. Where a strain splits either edge, dipoles and slopes take its mean, while the series takes the highest valence state and the lowest conduction one. Under biaxial strain the crystal is a film on the named plane with a free face, and under uniaxial stress a bar along the named direction with free sides, both by linear elasticity. Slopes are for the printed orientation under each equivalent plane or direction. The series takes at each sign the one that lowers the energy most, as if the defect could turn. The values hold only for the printed form and its copies under the host's symmetry. Any form on an unlike site or along an unlike bond wasn't strained, though it can lie close in energy and have slopes of the other sign.", "notes": ["By the search it can also take the charge +5, at which it wasn't strained."], "host_crystal": {"space_group": "Ia-3", "a_b_c_Å": {"HSE06": [10.139, 10.139, 10.139], "DD-r²SCAN": [10.079, 10.079, 10.079], "r²SCAN": [10.157, 10.157, 10.157]}, "volume_per_atom_Å3": {"HSE06": 13.03, "DD-r²SCAN": 12.8, "r²SCAN": 13.1}, "bulk_modulus_GPa": {"HSE06": 171, "DD-r²SCAN": 186, "r²SCAN": 169}, "elastic_constants_in_HSE06_GPa": {"C11": 260, "C12": 127, "C44": 67}, "band_gap_eV": {"HSE06": 2.64, "DD-r²SCAN": 3.67, "r²SCAN": 1.67}, "gap_under_pressure_meV_per_GPa": {"HSE06": 37.1, "DD-r²SCAN": 35.6, "r²SCAN": 33.7}, "dipole_to_add_per_unit_charge_for_the_conduction_band_in_HSE06_eV": [6.3, 6.3, 6.3, 0.0, 0.0, 0.0]}, "states": [{"charge": 3, "net_spin_μB": 0, "structure_in_HSE06": {"point_group_within_0.1_Å": "1", "in_words": "One C lies between the sites, with 2 O at 1.27 to 1.28 Å and 1 Zn at 1.92 Å. One Zn has 1 C at 1.92 Å and 3 O at 1.96 to 1.98 Å, and lies 0.79 Å from a site of In, which in the perfect crystal has 6 neighbours at a mean 2.19 Å. A site of O, which in the perfect crystal has 4 neighbours at a mean 2.18 Å, is empty, with 1 Zn at 2.26 Å and 3 In at 2.31 to 2.42 Å from its middle. The host's other largest moves are O by 0.48 Å and O by 0.38 Å.", "nearest_atoms_Å": ["C -0.40 0.35 1.26", "Zn -0.67 0.55 -0.63", "O -1.26 -0.32 1.91", "O 0.39 1.16 1.86", "O -1.71 -1.02 -1.15", "O 0.73 1.82 -1.16", "O -2.17 1.83 -0.82", "In 2.11 -2.56 0.58", "In -0.28 -2.17 -2.19", "In 2.10 0.59 -2.24"]}, "Bader_charges_and_volumes_in_HSE06": "C +1.32 e and 7.9 Å³; Zn +1.17 e and 10.9 Å³; the perfect host's In +1.97 e and 12.1 Å³; the perfect host's O -1.32 e and 13.6 Å³", "elastic_dipole_eV": {"HSE06": [11.0, 10.6, 18.8, -2.3, 1.6, -1.4], "DD-r²SCAN": [10.9, 10.4, 18.3, -2.0, 1.4, -1.4], "r²SCAN": [10.4, 10.0, 17.9, -1.8, 1.4, -1.2]}, "relaxation_volume_Å3": {"HSE06": 12.6, "DD-r²SCAN": 11.4, "r²SCAN": 12.1}, "relaxation_volume_with_the_Fermi_level_at_the_conduction_band_Å3": {"HSE06": 30.4, "DD-r²SCAN": 28.5, "r²SCAN": 28.3}, "slopes_of_the_formation_energy": {"meV_per_%_of_biaxial_strain": {"(0 0 1)": {"HSE06": -32, "DD-r²SCAN": -29, "r²SCAN": -25}, "(0 1 0)": {"HSE06": -194, "DD-r²SCAN": -187, "r²SCAN": -184}, "(1 0 0)": {"HSE06": -188, "DD-r²SCAN": -177, "r²SCAN": -175}}, "meV_per_%_of_strain_under_uniaxial_stress": {"[1 1 0]": {"HSE06": 8, "DD-r²SCAN": 8, "r²SCAN": 7}, "[1 -1 0]": {"HSE06": -30, "DD-r²SCAN": -28, "r²SCAN": -24}, "[1 0 -1]": {"HSE06": -44, "DD-r²SCAN": -46, "r²SCAN": -44}, "[1 0 1]": {"HSE06": -87, "DD-r²SCAN": -83, "r²SCAN": -81}, "[0 1 -1]": {"HSE06": -93, "DD-r²SCAN": -87, "r²SCAN": -83}, "[0 1 1]": {"HSE06": -33, "DD-r²SCAN": -35, "r²SCAN": -36}}}}], "agreement_of_the_methods": "Each of the defect's volumes and slopes has 3 methods. Of the 11 that aren't close to zero, they agree on every sign, and their range is a median 7% of the largest size.", "series_in_HSE06": {"hydrostatic_pressure": {"volume_change_%": [-1.5, 0.0, 1.5], "pressure_GPa": [2.66, 0.0, -2.47], "band_gap_eV": [2.734, 2.637, 2.543], "charge_+3": {"change_in_formation_energy_meV": [195, 0, -205], "the_same_at_the_conduction_band_meV": [484, 0, -489], "mean_distance_from_C_to_its_2_nearest_O_Å": [1.276, 1.276, 1.276], "mean_distance_from_Zn_to_its_1_nearest_C_Å": [1.918, 1.919, 1.922]}}, "biaxial_strain_on_(0 0 1)_unless_another_is_named": {"strain_%": [-2.0, -1.0, 0.0, 1.0, 2.0], "stress_GPa": [-5.54, -2.7, 0.0, 2.56, 4.99], "volume_change_per_unit_strain": 1.02, "band_gap_eV": [2.72, 2.685, 2.637, 2.558, 2.467], "rise_of_the_valence_top_beyond_its_mean_slope_meV": [38, 15, 0, 13, 33], "charge_+3": {"plane": ["(0 0 1)", "(0 0 1)", null, "(0 1 0)", "(0 1 0)"], "change_in_formation_energy_meV": [122, 66, 0, -167, -342], "the_same_at_the_conduction_band_meV": [369, 209, 0, -406, -854], "mean_distance_from_C_to_its_2_nearest_O_Å": [1.274, 1.275, 1.276, 1.276, 1.276], "mean_distance_from_Zn_to_its_1_nearest_C_Å": [1.908, 1.914, 1.919, 1.92, 1.922]}}, "uniaxial_stress_along_[1 1 0]_unless_another_is_named": {"strain_%": [-1.0, 0.0, 1.0], "stress_GPa": [-1.81, 0.0, 1.74], "volume_change_per_unit_strain": 0.35, "band_gap_eV": [2.654, 2.637, 2.612], "rise_of_the_valence_top_beyond_its_mean_slope_meV": [5, 0, 3], "charge_+3": {"direction": ["[1 1 0]", null, "[0 1 -1]"], "change_in_formation_energy_meV": [5, 0, -90], "the_same_at_the_conduction_band_meV": [54, 0, -166], "mean_distance_from_C_to_its_2_nearest_O_Å": [1.276, 1.276, 1.276], "mean_distance_from_Zn_to_its_1_nearest_C_Å": [1.918, 1.919, 1.918]}}}, "run_times": ["HSE06 relaxation and search for lower states of the perfect supercell, in the DFT code (160 atoms): 33 s on one H200.", "HSE06 relaxation and search for lower states, in the DFT code (160 atoms): 37 s on one H100.", "HSE06 relaxations and searches for lower states under strain of the perfect supercell, in the DFT code (160 atoms): 53 s on one H100.", "HSE06 relaxations and searches for lower states under strain of the perfect supercell, in the DFT code, 4 runs (160 atoms): 51 to 116 s each on one H200.", "HSE06 relaxations and searches for lower states under strain, in the DFT code (160 atoms): 238 s on one H100.", "DD-r²SCAN relaxation and search for lower states of the perfect supercell, in the DFT code (160 atoms): 50 s on one H100.", "DD-r²SCAN relaxation and search for lower states, in the DFT code (160 atoms): 51 s on one H100.", "r²SCAN relaxation and search for lower states of the perfect supercell, in the DFT code (160 atoms): 91 s on 16 vCPUs (AMD EPYC).", "r²SCAN relaxation and search for lower states, in the DFT code (160 atoms): 164 s on 16 vCPUs (Intel Xeon 6975P-C)."]}